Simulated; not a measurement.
{"formula": "Sc2Pd3Si5", "space_group": "Ibam", "property": "orbital make-up of the electronic states", "method": {"name": "r²SCAN, with Löwdin's projections of the states", "program": "our DFT code", "known_error": "In our tests on 61 crystals, our DFT code and VASP agreed within 0.05 eV on a centre and 1 point on a share nine times in ten, but another choice of orbitals often changes a share by 10 to 60% of itself, and typically moves a centre by 0.1 eV, or by 0.3 for an early metal's d and 0.7 for a metal's p."}, "notes": ["Our DFT code projects the states on free atoms' orbitals, made orthogonal by Löwdin's method, and our own script averages over energy, so counts and shares are approximate.", "A shell's centre is the mean energy of the middle 80% of its filled states, over all its element's atoms, and its marks are the means around their 10% and 90% points. Its count includes its share of the bonds, so a formally empty shell has one too.", "Energies are from the Fermi level, and states are counted down to −12 eV, or −17 for Sc 3d and Si 3p. A shell may have gaps between its marks, so its centre is a mean and needn't be a level. Weight in a distant band can pull a mark far out, and the centre too.", "Densities of states are of both spins, and are converged to about 5%, except beside narrow peaks and in dips. Those at the Fermi level are averaged over about 0.1 eV, so beside a steep edge they take in its tail.", "The rest of the states lies in shells that aren't named, such as most elements' outer s, or in no orbital, as between the atoms. Most metals' empty p shells aren't projected on, so their neighbours' counts and shares take in part of that weight.", "The d shell of Sc is wide enough to take in part of the neighbours' states, so its weight in the filled states and at the Fermi level can be too high."], "values": {"filled_shells": {"Sc 3d": {"electrons_per_atom": 1.9, "centre_eV": -2.31, "lower_mark_eV": -6.8, "upper_mark_eV": -0.4}, "Pd 4d": {"electrons_per_atom": 9.2, "centre_eV": -4.99, "lower_mark_eV": -6.9, "upper_mark_eV": -2.8}, "Si 3p": {"electrons_per_atom": 2.9, "centre_eV": -4.41, "lower_mark_eV": -8.6, "upper_mark_eV": -1.2}}, "states_at_the_fermi_level_per_eV_per_atom": 0.3, "mean_states_per_eV_per_atom_in_ranges_from_the_fermi_level": {"−1.5 to 0 eV": 0.35, "−0.3 to 0 eV": 0.28, "0 to 0.3 eV": 0.29, "0 to 1.5 eV": 0.47}, "shares_at_the_fermi_level_percent": {"Sc 3d": 37, "Si 3p": 35, "Pd 4d": 14, "the rest": 15}, "states_at_the_fermi_level_per_eV_per_atom_of_its_element": {"Sc 3d": 0.54, "Pd 4d": 0.14, "Si 3p": 0.2}}, "structure": {"cell": {"a": 9.958, "b": 11.123, "c": 5.789}, "sites": [["Sc", "8j", 0.2289, 0.3718, 0], ["Pd", "4a", 0, 0, 0.25], ["Pd", "8j", 0.117, 0.6379, 0], ["Si", "4b", 0.5, 0, 0.25], ["Si", "8g", 0, 0.2273, 0.25], ["Si", "8j", 0.1531, 0.1145, 0]], "relaxed_in": "r²SCAN", "starting_structure": "a guess, made by putting other elements into a known structure and scaling its cell"}, "ground_state": {"method": "r²SCAN", "program": "our DFT code", "energy_above_hull_meV_per_atom": 72, "magnetic_order": "none"}, "notes_on_the_results": {"notes": ["Within 1.5 eV of the Fermi level the density of states, per eV and atom and averaged over about 0.1 eV, is highest (0.90) at +1.45 eV. Within 1.5 eV of the Fermi level it is lowest (0.20) at −0.35 eV."]}, "run_times": {"this_property": ["Our DFT code, r²SCAN single point with density of states (20 atoms, 7×7×7 k-mesh, 13×13×13 k-mesh for the density of states): 2.2 min on 16 vCPUs (Intel Xeon)."]}}